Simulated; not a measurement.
{"formula": "Ca2OTe", "space_group": "P4/nmm", "property": "dielectric response", "method": {"name": "r²SCAN perturbation theory, at 0 K", "program": "dft", "known_error": "In our tests against measurements, in r²SCAN, electronic permittivities of main-group and closed-shell compounds were typically 4% too high (65 crystals), and static ones under 20 were 4% off (85, mostly measured at room temperature)."}, "notes": ["The indices and the reflectance, at normal incidence, hold well below the gap and above the vibrations, and the polarisability is by Clausius and Mossotti's relation. A single permittivity is a mean over directions, and the single index and the reflectance follow from the mean electronic permittivity. The principal indices are listed lowest first, and the birefringence is their spread.", "Tensors have x along a and y in the plane of a and b, and a Born tensor is that of the atom at its site's listed position, with a row for each direction of the field. An element's sites are numbered in the structure's order.", "The listed frequencies are harmonic, at Γ and transverse, with each degenerate set given once. Stability away from Γ wasn't calculated.", "The values leave out spin–orbit coupling.", "The remaining notes are on the crystal's structure and ground state.", "The gap in r²SCAN is typically 20 to 30% too narrow, by our tests.", "With spin–orbit coupling a gap in r²SCAN is usually too narrow, so it needn't be nearer the real one than the gap without."], "caution": "Some of these results are doubtful; see the notes after them.", "structure": {"origin_choice": 2, "cell": {"a": 4.505, "c": 9.035}, "sites": [["Ca", "2a", 0.75, 0.25, 0], ["Ca", "2c", 0.25, 0.25, 0.3246], ["O", "2c", 0.25, 0.25, 0.0776], ["Te", "2c", 0.25, 0.25, 0.6859]], "relaxed_in": "r²SCAN", "starting_structure": "a guess, made by putting other elements into another crystal's structure, and relaxing or resizing it with learned potentials"}, "values": {"static_permittivity": 13.3, "electronic_permittivity": 5.12, "ionic_permittivity": 8.13, "refractive_index": 2.26, "principal_refractive_indices": [2.188, 2.299, 2.299], "birefringence": 0.111, "reflectance_below_the_gap": 0.15, "electronic_polarisability_Å3_per_formula_unit": 12.7, "static_permittivity_tensor": [[13.2, 0, 0], [0, 13.2, 0], [0, 0, 13.4]], "electronic_permittivity_tensor": [[5.29, 0, 0], [0, 5.29, 0], [0, 0, 4.79]], "born_charges_e": [{"site": "Ca1", "mean": 2.68, "tensor": [[2.61, 0, 0], [0, 2.61, 0], [0, 0, 2.82]]}, {"site": "Ca2", "mean": 2.3, "tensor": [[2.41, 0, 0], [0, 2.41, 0], [0, 0, 2.08]]}, {"site": "O", "mean": -2.8, "tensor": [[-2.63, 0, 0], [0, -2.63, 0], [0, 0, -3.14]]}, {"site": "Te", "mean": -2.19, "tensor": [[-2.4, 0, 0], [0, -2.4, 0], [0, 0, -1.76]]}], "infrared_active_frequencies_cm-1": [98, 106, 173, 257, 317, 416], "permittivity_that_each_adds": [1.39, 2.02, 1.68, 0.01, 2.18, 0.84], "other_optical_frequencies_cm-1": [61, 95, 106, 172, 194, 269, 324, 421], "highest_polar_longitudinal_frequency_cm-1": 519}, "ground_state": {"method": "r²SCAN", "program": "dft", "energy_above_hull_meV_per_atom": 26, "magnetic_order": "none"}, "notes_on_the_results": {"notes": ["The k-mesh may be coarse for the vibrations. It wasn't refined further, since a small error in their forces would change the static permittivity by under 4%.", "Of the 8.13 that the ions add to the mean permittivity, 2.18 comes from the vibration at 317 cm⁻¹ (kinetic energy 81% O and 18% Ca), 2.02 from that at 106 cm⁻¹ (55% Ca and 41% Te) and 1.68 from that at 173 cm⁻¹ (85% Ca and 15% Te). The lowest vibration that adds 0.1 or more is at 98 cm⁻¹ (61% Ca, 28% Te and 11% O), and adds 1.39. The polar vibrations' mean frequency, weighted by what each adds and taken over inverse squares, is 141 cm⁻¹.", "The lowest optical vibration's kinetic energy is 82% Te and 17% Ca, and the highest one's 89% O and 11% Ca.", "The structure's symmetry forbids piezoelectricity."]}, "run_times": {"this_property": ["r²SCAN DFPT Γ-point phonons, permittivity and Born charges with their ground state (8 atoms, 72 k-points, 200-point k-mesh for the density and further k-points of its own for the field's response): 24 s on 16 vCPUs (AMD EPYC)."]}}